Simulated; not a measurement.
{"reaction": "WH2Cp2 + HBr → WH2CpBr + CpH", "what": "Protolysis in the gas: the Br of HBr takes the place of Cp on W, and that leaves with its H.", "abbreviations": {"CpH": "cyclopentadiene, C5H6", "Cp": "cyclopentadienyl, C5H5"}, "about": "One reaction of two uncharged molecules in the gas. The first is a precursor for atomic layer or chemical vapour deposition, a fragment of one or the product of its earlier exchanges, and the other a co-reactant, etchant, by-product or radical that it may meet. Such reactions run where doses overlap, and are only analogues of those on a surface. The reaction was listed by rule, so the same pair may react faster in another way, and its molecules may never have been made. Each is taken as a monomer, though some, such as BH3 and many of Al's, dimerise. Formulas show which atoms are joined, and no multiple bonds.", "method": {"program": "PySCF 2.15.1, in Gaussian basis sets with density fitting. Elements beyond Kr have scalar-relativistic core potentials, and lighter ones no relativity.", "search": "The learned potential OrbMol-v2 searched each molecule's shapes, conformers and spins. It sought the path from random guesses with the bonds half made, and by drawing the free molecules together, and followed each saddle down on both sides. Isomers of one complex are taken to interconvert freely.", "structures": "The lowest few forms of each molecule and the lowest path's saddles were relaxed in ωB97X-D3(BJ), in def2-TZVP with def2-SVP on C and H. So were that path's intermediates, and the reactants' complex and the deepest one where the potential binds them by over 34 kJ/mol, in one whole spin. That functional also gave the harmonic vibrations (by finite differences), the dipoles, the Mayer bond orders and the Hirshfeld charges, whose free atoms are spherical, spin-restricted Hartree–Fock ones.", "energies": "Single points on those structures in def2-TZVPD, with no counterpoise correction. ωB97M-V is the main method, and each molecule has the spin that is lowest in it. Open shells are unrestricted, and so is a singlet saddle, pair's complex or molecule with a partly filled d shell, where ωB97X-D3(BJ) finds that lower. Those states were tested for stability only in that functional, from which the others start. The d⁰ molecules of Cr, Ru and Os were tested too, unless a doubt says otherwise, but are taken as open shells only where all four functionals prefer that by 8 kJ/mol or more, since exact exchange favours it. Other singlet molecules are restricted and untested. r²SCAN has no exact exchange, and usually puts barriers too low. Spin–orbit coupling is left out, but for the levels of free O, OH and halogen atoms, which are from separate first-order PBE0 runs in our DFT code.", "thermal_terms": "Ideal gases at 1 bar, of rigid rotors with unscaled harmonic vibrations, each in one conformer. The entropy of modes under about 100 cm⁻¹ is damped by Grimme's formula. All the methods share these terms."}, "known_errors": ["Against measurements on small molecules, ωB97M-V missed three of our five marks. Its reaction enthalpies are off by 7 kJ/mol on average (8%) in 27 cases with no transition metal, which passed, and by 20 (24%) in 14 with one, which missed. Its 16 rates of abstraction are off threefold on average, which passed. Its 12 other rates are off twentyfold, and their changes between like cases by 106%, which missed. The worst are its only two of transition metals: Ti(NMe2)4 with NH3 is ten million times too slow, for no known reason, and Fe(CO)4 with H2, which changes spin, 20,000 times too fast. Its 20 activation energies are off by 7 kJ/mol (42%), which missed. In that order CCSD(T), which lacks that Ti case, is off by 6%, 16%, elevenfold, eightfold and 21%. Four more cases have no calculated rate. Nearly all the rates are of silanes and germanes, and none is of Mo, W, Ru, Rh or Ir, nor of an exchange between centres, a silylation, an addition to an oxo or a transfer of O.", "In 47 random cases with a rate, most of them small, a separate search from other random starts gave one over ten times higher in 1 (2%), by 300,000 times, and over ten times lower in 2.", "DFT refines only the potential's lowest saddle for a stage, unless that fails. "], "molecules": {"WH2Cp2": {"spin": "singlet", "reacting_bonds": ["W–C 2.22 Å, order 0.55; summed over that group's 5 donor atoms, 2.46"], "charges_e": ["W +0.17"], "dipole_D": 1.55, "symmetry_number": 2}, "HBr": {"spin": "singlet", "reacting_bonds": ["H–Br 1.42 Å, order 0.99"], "dipole_D": 0.95, "symmetry_number": 1}, "WH2CpBr": {"spin": "singlet", "reacting_bonds": ["W–Br 2.39 Å, order 1.11"], "charges_e": ["W +0.25"], "dipole_D": 3.13, "symmetry_number": 1}, "CpH": {"spin": "singlet", "reacting_bonds": ["H–C 1.11 Å, order 0.92"], "dipole_D": 0.49, "symmetry_number": 2}}, "reaction_enthalpy_at_298_K_kJ_mol": {"ωB97M-V": 120.4, "PW6B95-D3(BJ)": 123.7, "PBE0-D3(BJ)": 120.5, "r²SCAN-D4": 108.9, "range": "14.8 kJ/mol, 13% of their mean size", "signs": "agree"}, "of_which_zero_point_kJ_mol": 4.2, "reaction_entropy_at_298_K_J_mol_K": 55.4, "ωB97M-V_reaction_free_energy_at_1_bar_kJ_mol": {"100 °C": 99.8, "200 °C": 94.6, "300 °C": 89.6, "400 °C": 84.7}, "paths": [{"whole_spin": "singlet", "tries": 224, "path": "The lowest found, which DFT didn't confirm whole, so it has no rate. A lower one may exist.", "stages": [{"no_saddle_in_DFT": "The potential has one between the reactants' complex and the products' complex. DFT converged one from it, but its descents didn't reach those minima.", "electronic_energy_of_the_potentials_saddle_over_the_free_reactants_kJ_mol": {"ωB97M-V": 131.5, "PW6B95-D3(BJ)": 115.4, "PBE0-D3(BJ)": 112.6, "r²SCAN-D4": 110.3, "range": "21.2 kJ/mol, 18% of their mean size", "signs": "agree"}}], "lowest_complexes_found": [{"what": "the products' complex", "enthalpy_over_the_free_reactants_at_298_K_kJ_mol": {"ωB97M-V": -15.7, "PW6B95-D3(BJ)": -17.2, "PBE0-D3(BJ)": -25.8, "r²SCAN-D4": -22.8, "range": "10.1 kJ/mol, 50% of their mean size", "signs": "agree"}, "entropy_at_298_K_J_mol_K": -144.1, "parting": ["W–C 2.21 Å, order 0.62; summed over that group's 5 donor atoms, 2.46", "H–Br 4.42 Å, order 0.00"], "forming": ["W–Br 2.61 Å, order 0.85", "H–C 1.10 Å, order 0.95"], "charge_on_the_first_reactants_atoms_e": 0.25}, {"what": "the reactants' complex", "enthalpy_over_the_free_reactants_at_298_K_kJ_mol": {"ωB97M-V": -33.5, "PW6B95-D3(BJ)": -34.9, "PBE0-D3(BJ)": -41.2, "r²SCAN-D4": -39.3, "range": "7.7 kJ/mol, 21% of their mean size", "signs": "agree"}, "entropy_at_298_K_J_mol_K": -130.7, "parting": ["W–C 2.23 Å, order 0.54; summed over that group's 5 donor atoms, 2.49", "H–Br 1.47 Å, order 0.83"], "forming": ["W–Br 4.04 Å, order 0.06", "H–C 2.71 Å, order 0.00"], "charge_on_the_first_reactants_atoms_e": 0.11}]}], "run_times": ["search over shapes, conformers and spins, with the learned potential OrbMol-v2, 4 runs (2 to 23 atoms): 14 to 240 s each on 4 vCPUs (AMD EPYC).", "ωB97X-D3(BJ) relaxations and vibrations, and single points in four functionals, in PySCF, 2 runs (14 to 23 atoms): 1,213 to 2,770 s each on 8 vCPUs (AMD EPYC, Intel Xeon).", "ωB97X-D3(BJ) relaxations and vibrations, and single points in four functionals, in PySCF, 2 runs (2 to 11 atoms): 10 to 154 s each on 4 vCPUs (AMD EPYC).", "search for a reaction's path, with the learned potential OrbMol-v2, 2 runs (25 atoms): 1,623 to 1,912 s each on 16 vCPUs (AMD EPYC).", "ωB97X-D3(BJ) saddle search and vibrations, and single points in four functionals, in PySCF (25 atoms): 14,488 s on 16 vCPUs (AMD EPYC).", "ωB97X-D3(BJ) relaxation of a complex, its vibrations, and single points in four functionals, in PySCF, 2 runs (25 atoms): 3,544 to 4,616 s each on 16 vCPUs (AMD EPYC, Intel Xeon)."]}